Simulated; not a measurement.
{"reaction": "BClI2 + HI → BI3 + HCl", "what": "Protolysis in the gas: the I of HI takes the place of Cl on B, and that leaves with its H.", "about": "One reaction of two uncharged molecules in the gas. The first is a precursor for atomic layer or chemical vapour deposition, a fragment of one or the product of its earlier exchanges, and the other a co-reactant, etchant, by-product or radical that it may meet. Such reactions run where doses overlap, and are only analogues of those on a surface. The reaction was listed by rule, so the same pair may react faster in another way, and its molecules may never have been made. Each is taken as a monomer, though some, such as BH3 and many of Al's, dimerise. Formulas show which atoms are joined, and no multiple bonds.", "method": {"program": "PySCF 2.15.1, in Gaussian basis sets with density fitting. Elements beyond Kr have scalar-relativistic core potentials, and lighter ones no relativity.", "search": "The learned potential OrbMol-v2 searched each molecule's shapes, conformers and spins. It sought the path from random guesses with the bonds half made, and by drawing the free molecules together, and followed each saddle down on both sides. Isomers of one complex are taken to interconvert freely.", "structures": "The lowest few forms of each molecule and the lowest path's saddles were relaxed in ωB97X-D3(BJ), in def2-TZVP with def2-SVP on C and H. So were that path's intermediates, and the reactants' complex and the deepest one where the potential binds them by over 34 kJ/mol, in one whole spin. That functional also gave the harmonic vibrations (by finite differences), the dipoles, the Mayer bond orders and the Hirshfeld charges, whose free atoms are spherical, spin-restricted Hartree–Fock ones.", "energies": "Single points on those structures in def2-TZVPD, with no counterpoise correction. ωB97M-V is the main method, and each molecule has the spin that is lowest in it. Open shells are unrestricted, and so is a singlet saddle, pair's complex or molecule with a partly filled d shell, where ωB97X-D3(BJ) finds that lower. Those states were tested for stability only in that functional, from which the others start. The d⁰ molecules of Cr, Ru and Os were tested too, unless a doubt says otherwise, but are taken as open shells only where all four functionals prefer that by 8 kJ/mol or more, since exact exchange favours it. Other singlet molecules are restricted and untested. r²SCAN has no exact exchange, and usually puts barriers too low. Spin–orbit coupling is left out, but for the levels of free O, OH and halogen atoms, which are from separate first-order PBE0 runs in our DFT code.", "CCSD(T)": "On restricted Hartree–Fock orbitals with a frozen core, in def2-TZVPP, plus MP2's change on going to def2-QZVPP. It isn't extrapolated to a complete basis. Transition metals' outer s and p shells, and the d shells of Ga to Br and In to I, are correlated in these valence bases with no counterpoise correction, which overbinds their saddles and complexes (by up to 26 kJ/mol, or 39%, in a few tests in MP2).", "thermal_terms": "Ideal gases at 1 bar, of rigid rotors with unscaled harmonic vibrations, each in one conformer. The entropy of modes under about 100 cm⁻¹ is damped by Grimme's formula. All the methods share these terms.", "rates": "Transition-state theory from the free reactants over each saddle, with Eckart's tunnelling. That is in series with their meeting, as hard spheres 5 Å across, and with the products' parting, by detailed balance with such a meeting (or for a single product, with its falling apart at kT/h). They're forward rates, in the limit of high pressure, with any complex in a steady state. An error of 10 kJ/mol changes one eightfold at 300 °C. The shared entropies' error can be tenfold too, and isn't in the spread."}, "known_errors": ["Against measurements on small molecules, ωB97M-V missed three of our five marks. Its reaction enthalpies are off by 7 kJ/mol on average (8%) in 27 cases with no transition metal, which passed, and by 20 (24%) in 14 with one, which missed. Its 16 rates of abstraction are off threefold on average, which passed. Its 12 other rates are off twentyfold, and their changes between like cases by 106%, which missed. The worst are its only two of transition metals: Ti(NMe2)4 with NH3 is ten million times too slow, for no known reason, and Fe(CO)4 with H2, which changes spin, 20,000 times too fast. Its 20 activation energies are off by 7 kJ/mol (42%), which missed. In that order CCSD(T), which lacks that Ti case, is off by 6%, 16%, elevenfold, eightfold and 21%. Four more cases have no calculated rate. Nearly all the rates are of silanes and germanes, and none is of Mo, W, Ru, Rh or Ir, nor of an exchange between centres, a silylation, an addition to an oxo or a transfer of O.", "In 47 random cases with a rate, most of them small, a separate search from other random starts gave one over ten times higher in 1 (2%), by 300,000 times, and over ten times lower in 2.", "DFT refines only the potential's lowest saddle for a stage, unless that fails. "], "molecules": {"BClI2": {"spin": "singlet", "reacting_bonds": ["B–Cl 1.73 Å, order 1.36"], "charges_e": ["B +0.06"], "dipole_D": 0.09, "symmetry_number": 2}, "HI": {"spin": "singlet", "reacting_bonds": ["H–I 1.61 Å, order 0.99"], "dipole_D": 0.51, "symmetry_number": 1}, "BI3": {"spin": "singlet", "reacting_bonds": ["B–I 2.10 Å, order 1.35"], "charges_e": ["B +0.01"], "dipole_D": 0.0, "symmetry_number": 6}, "HCl": {"spin": "singlet", "reacting_bonds": ["H–Cl 1.28 Å, order 0.99"], "dipole_D": 1.26, "symmetry_number": 1}}, "reaction_enthalpy_at_298_K_kJ_mol": {"ωB97M-V": 27.6, "PW6B95-D3(BJ)": 23.1, "PBE0-D3(BJ)": 22.0, "r²SCAN-D4": 25.5, "CCSD(T)": 17.3, "range": "10.3 kJ/mol, 45% of their mean size", "signs": "agree"}, "of_which_zero_point_kJ_mol": 1.3, "reaction_entropy_at_298_K_J_mol_K": -10.8, "ωB97M-V_reaction_free_energy_at_1_bar_kJ_mol": {"100 °C": 31.8, "200 °C": 33.1, "300 °C": 34.5, "400 °C": 35.8}, "paths": [{"whole_spin": "singlet", "tries": 192, "path": "The lowest found. A lower one may exist.", "stages": [{"saddle_between": "the reactants' complex and the products' complex, by descents in DFT", "imaginary_mode_cm-1": "964i", "enthalpy_over_the_free_reactants_at_298_K_kJ_mol": {"ωB97M-V": 104.2, "PW6B95-D3(BJ)": 95.5, "PBE0-D3(BJ)": 80.4, "r²SCAN-D4": 86.3, "CCSD(T)": 96.2, "range": "23.8 kJ/mol, 26% of their mean size", "signs": "agree"}, "of_which_zero_point_kJ_mol": -3.6, "entropy_at_298_K_J_mol_K": -146.6, "parting": ["B–Cl 1.95 Å, order 0.88", "H–I 1.85 Å, order 0.54"], "forming": ["B–I 2.34 Å, order 0.84", "H–Cl 1.58 Å, order 0.41"], "charge_on_the_first_reactants_atoms_e": -0.17, "structure_Å": "Cl 0.00 0.00 0.00; B -0.89 -1.65 0.55; I -2.08 -1.33 2.31; I -1.84 -2.61 -1.12; I 1.12 -2.73 1.09; H 1.15 -0.99 0.45"}]}], "rates": {"°C": [100, 200, 300, 400], "log10_rate_constant_cm3_per_molecule_and_s": {"ωB97M-V": [-28.4, -25.3, -23.2, -21.7], "PW6B95-D3(BJ)": [-27.2, -24.3, -22.4, -21.0], "PBE0-D3(BJ)": [-25.1, -22.7, -21.0, -19.9], "r²SCAN-D4": [-25.9, -23.3, -21.6, -20.3], "CCSD(T)": [-27.3, -24.4, -22.5, -21.1], "range": [3.3, 2.6, 2.2, 1.8]}, "ωB97M-V_log10_chance_per_collision": [-18.8, -15.7, -13.7, -12.2], "ωB97M-V_limited_at_300_°C_by": "a saddle", "ωB97M-V_tunnelling_factor_at_the_highest_saddle": [1.9, 1.5, 1.3, 1.2]}, "run_times": ["search over shapes, conformers and spins, with the learned potential OrbMol-v2, 4 runs (2 to 4 atoms): 7 to 38 s each on 4 vCPUs (AMD EPYC, Intel Xeon).", "ωB97X-D3(BJ) relaxations and vibrations, and single points in four functionals, in PySCF, 2 runs (4 atoms): 151 to 229 s each on 8 vCPUs (AMD EPYC, Intel Xeon).", "ωB97X-D3(BJ) relaxations and vibrations, and single points in four functionals, in PySCF, 2 runs (2 atoms): 8 to 11 s each on 4 vCPUs (AMD EPYC).", "search for a reaction's path, with the learned potential OrbMol-v2, 2 runs (6 atoms): 101 to 162 s each on 16 vCPUs (AMD EPYC).", "ωB97X-D3(BJ) saddle search and vibrations, and single points in four functionals, in PySCF (6 atoms): 1,008 s on 8 vCPUs (Intel Xeon).", "CCSD(T) in a triple-zeta basis, and MP2 in that and a quadruple-zeta one, in PySCF (6 atoms): 542 s on 16 vCPUs (AMD EPYC).", "CCSD(T) in a triple-zeta basis, and MP2 in that and a quadruple-zeta one, in PySCF, 2 runs (4 atoms): 116 to 252 s each on 8 vCPUs (AMD EPYC).", "CCSD(T) in a triple-zeta basis, and MP2 in that and a quadruple-zeta one, in PySCF, 2 runs (2 atoms): 4 to 5 s each on 4 vCPUs (AMD EPYC)."]}